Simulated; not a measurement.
{"formula": "BaAuGa3", "space_group": "Cmcm", "property": "plasma frequency and Fermi velocity", "method": {"name": "r²SCAN", "program": "The DFT code and BoltzTraP2 26.3.1", "known_error": "In our tests on 28 metals, its plasma frequencies missed the measured ones by 13% in the median and were mostly too high, most of all in the magnets Fe and FeSn, at 1.7 and 2.6 times the measured."}, "notes": ["BoltzTraP2 interpolated the bands from 1096 irreducible k-points. The sums over the Fermi surface are at 300 K, without spin–orbit coupling. The plasma frequency is Drude's, unscreened. All electrons are taken to have one mean free path λ, which isn't calculated. Correlations that make electrons heavier are left out."], "caution": "The crystal's structure or ground state is in some doubt; see the notes after the results.", "structure": {"cell": {"a": 6.553, "b": 10.876, "c": 6.295}, "sites": [["Ba", "4c", 0, 0.2374, 0.25], ["Au", "4c", 0, 0.888, 0.25], ["Ga", "4c", 0, 0.6419, 0.25], ["Ga", "8e", 0.274, 0, 0]], "relaxed_in": "r²SCAN", "starting_structure": "a guess, made by putting other elements into another crystal's structure, and relaxing or resizing it with learned potentials"}, "values": {"plasma_frequency_eV": 4.95, "rms_fermi_velocity_1e5_m_per_s": 7.99, "resistivity_times_mean_free_path_1e-16_ohm_m2": 16.9, "lowest_plasma_frequency_eV": 4.34, "highest_plasma_frequency_eV": 5.53, "resistivity_times_mean_free_path_along_best_axis_1e-16_ohm_m2": 13.8, "resistivity_times_mean_free_path_along_worst_axis_1e-16_ohm_m2": 21.4}, "ground_state": {"method": "r²SCAN", "program": "dft", "energy_above_hull_meV_per_atom": 0, "magnetic_order": "none"}, "notes_on_the_results": {"notes": ["The plasma frequency is 5.53 eV along c, 4.91 along a and 4.34 along b, with a root mean square of 4.95. On their own k-mesh, these sums have 0.33 states per eV and atom at the Fermi level.", "The resistivity times λ is 13.8 × 10⁻¹⁶ Ω m² along c, 17.1 along a and 21.4 along b, with a harmonic mean of 16.9.", "The remaining notes are on the crystal's structure and ground state.", "Learned potentials relaxed some other structures of this formula and put them higher, and DFT didn't calculate them, so one may still be lower."]}, "run_times": {"this_property": ["r²SCAN single point with band energies (10 atoms, 192 k-points, bands at 60 k-points): 23 s on 4 vCPUs (AMD EPYC).", "r²SCAN single point with band energies, 6 runs (10 atoms, 192 k-points): from 14 s (bands at 170 k-points) to 35 s (bands at 1,096 k-points) on 16 vCPUs (AMD EPYC), summing to 2.0 min.", "BoltzTraP2, band interpolation and Boltzmann transport, 4 runs (10 atoms): from 6 s (4 bands, 60 irreducible k-points) to 13 s (6 bands, 1,096 irreducible k-points) on 4 vCPUs (AMD EPYC), summing to 35 s.", "Together these used 36 vCPU-minutes."]}}